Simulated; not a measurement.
{"property": "segregation of a dopant, solute or vacancy to a planar fault", "host": "Al3Sc", "host_structure": "L1₂", "fault": "superlattice intrinsic stacking fault on (1 1 1), with a shift of 1/3[-1 -1 2]", "guest": "Ta on a site of Al", "series": ["Guests on sites of Al at the superlattice intrinsic stacking fault on (1 1 1), with a shift of 1/3[-1 -1 2] in L1₂ Al3Sc"], "definition": "A segregation energy is that of the cell with the guest at a site, less that with it at the reference, 10.6 Å from the fault's middle. A negative one means that the fault binds the guest.", "method": "r²SCAN, with plane waves and PAW, in a fixed periodic cell of 120 sites, in which the faults lie 24 Å apart and the guest 10.0 Å from its images. The learned potential PET-MAD, which knows no charge, relaxed 15 starts, with the guest or its neighbours pushed off each site. r²SCAN relaxed every atom, from each ideal site, keeping each start's symmetry. The plane waves faded out smoothly about a cutoff of 330 eV, with Gaussian smearing of 0.2 eV, and energies are taken to zero width. It was relaxed on 3×3×1 k-points, and its energy is on 7×7×2. The DFT code's search for lower electronic states ran on each final structure, on the coarser mesh, and included magnetic ones. PBEsol and RPBE repeated the main sites as single points on r²SCAN's structures, at 300 and 300 eV. The structures were scaled by 0.996 for PBEsol and 1.013 for RPBE, which brings the pure host to that functional's own volume. There is no spin–orbit coupling, and no vibration or temperature. Neighbours are listed out to 3.53 Å, or to 1.22 times the nearest one's distance if that is more.", "known_errors": "These segregation energies haven't been checked against measurements. Wider or longer cells, or denser k-meshes, moved the energies of ten substitutional solutes in nonmagnetic elemental metals by 0.005 eV (5%) on average, and at most by 0.02. Larger cells weren't tried in compounds. A search with three times the starts and no symmetry changed one of 13 cases drawn at random, none of them an interstitial, by over 0.01 eV. That was Ni in TiN, by 0.06, which can leave its site in several directions. A metal's expansion is an estimate, corrected by the finer mesh's stress and a guessed stiffness, and can differ by 0.05 Å from its relaxed structure's.", "segregation_energy_on_the_site_nearest_the_fault's_middle_eV": {"r2SCAN": -0.178, "PBEsol": -0.173, "RPBE": -0.154}, "agreement": "The methods agree on the sign. They span 0.024, or 14% of their mean size.", "lowest_site_near_the_fault": {"height_ang": 3.5, "segregation_energy_eV": {"r2SCAN": -0.195, "PBEsol": -0.171, "RPBE": -0.154}}, "sites": [{"height_ang": 1.16, "segregation_energy_eV": {"r2SCAN": -0.178, "PBEsol": -0.173, "RPBE": -0.154}, "r2SCAN": {"without_the_guest": {"neighbours_ang": "2 Al at 2.744, 2 Al at 2.832, 2 Al at 2.854, 2 Sc at 2.891, 1 Sc at 2.910, 1 Sc at 2.919, 2 Al at 3.036", "bader_charge_e": -0.47}, "neighbours_ang": "2 Al at 2.785, 2 Al at 2.803, 1 Al at 2.822, 1 Al at 2.827, 1 Al at 2.850, 1 Al at 2.856, 1 Sc at 2.904, 1 Sc at 2.937, 1 Sc at 2.953, 1 Sc at 2.959", "move_off_the_site_ang": 0.18, "segregation_on_the_coarser_mesh_eV": -0.207}}, {"height_ang": 3.5, "segregation_energy_eV": {"r2SCAN": -0.195, "PBEsol": -0.171, "RPBE": -0.154}, "r2SCAN": {"without_the_guest": {"neighbours_ang": "2 Al at 2.854, 2 Al at 2.877, 1 Sc at 2.881, 2 Al at 2.886, 3 Sc at 2.890, 2 Al at 2.903", "bader_charge_e": -0.37}, "neighbours_ang": "2 Al at 2.784, 3 Al at 2.824, 1 Al at 2.828, 2 Al at 2.857, 1 Sc at 2.931, 2 Sc at 2.952, 1 Sc at 2.958", "move_off_the_site_ang": 0.06, "bader_charge_e": -0.73, "segregation_on_the_coarser_mesh_eV": -0.266}}, {"height_ang": 5.86, "segregation_energy_eV": {"r2SCAN": 0.002}, "r2SCAN": {"without_the_guest": {"neighbours_ang": "6 Al at 2.888, 4 Sc at 2.892, 2 Al at 2.891", "bader_charge_e": -0.43}, "neighbours_ang": "6 Al at 2.822, 2 Al at 2.825, 1 Sc at 2.943, 3 Sc at 2.950", "move_off_the_site_ang": 0.01, "bader_charge_e": -0.74, "segregation_on_the_coarser_mesh_eV": -0.042}}, {"height_ang": 8.22, "segregation_energy_eV": {"r2SCAN": -0.011}, "r2SCAN": {"without_the_guest": {"neighbours_ang": "8 Al at 2.890, 3 Sc at 2.891, 1 Sc at 2.902", "bader_charge_e": -0.42}, "neighbours_ang": "4 Al at 2.819, 2 Al at 2.826, 2 Al at 2.830, 1 Sc at 2.945, 2 Sc at 2.951, 1 Sc at 2.956", "move_off_the_site_ang": 0.0, "bader_charge_e": -0.72, "segregation_on_the_coarser_mesh_eV": -0.035}}, {"height_ang": 10.58, "role": "the reference", "stands_at_eV": 0.0, "r2SCAN": {"without_the_guest": {"neighbours_ang": "8 Al at 2.891, 4 Sc at 2.890", "bader_charge_e": -0.42}, "neighbours_ang": "4 Al at 2.821, 3 Al at 2.827, 1 Al at 2.830, 2 Sc at 2.946, 2 Sc at 2.950", "move_off_the_site_ang": 0.0, "bader_charge_e": -0.73}}], "change_in_the_fault's_energy_for_each_percent_of_those_sites_mJ_per_m2": {"about": "It's an estimate for dilute guests spread at random, with no segregation. One part sums the energies on the 6 atomic planes of Al nearest the fault, and is uncertain by about 1.1, from the reference alone. The other is from the fault's own stress, as each per cent changes the lattice by +0.097%, taken as alike along all axes.", "r2SCAN": -16.0, "its_parts": {"from_the_sites": -12.3, "from_the_lattice": -3.6}}, "relaxation_volume_at_the_reference_from_the_cell's_pressure_r2SCAN_ang3": 6.6, "clean_fault_r2SCAN": {"energy_mJ_per_m2": 224, "expansion_along_the_normal_ang": -0.08, "volume_for_each_site_ang3": 17.03}, "perfect_crystal_r2SCAN": {"space_group": "Pm-3m (221)", "unstrained_cell_to_which_the_indices_refer": {"a_ang": 4.087, "b_ang": 4.087, "c_ang": 4.087, "alpha": 90.0, "beta": 90.0, "gamma": 90.0}, "bulk_modulus_at_fixed_shape_and_sites_GPa": 94}, "structures_r2SCAN": {"about": "The atoms are those nearest the guest, in Å from it, with z along the fault's normal.", "cell_ang": [[8.669, -5.005, 0.0], [0.0, 10.01, 0.0], [-2.89, -1.668, 23.551]], "at_a_height_of_1.16_ang": ["Ta 0.000 0.000 0.000", "Al -1.470 2.365 0.017", "Al -2.784 0.086 0.017", "Al 2.800 0.053 0.011", "Al 1.350 -2.458 0.012", "Al -0.117 1.647 -2.289", "Al -1.489 -0.726 -2.290", "Al -0.092 1.671 2.308", "Al -1.497 -0.764 2.309", "Sc 1.399 -0.813 -2.411", "Sc 1.397 -0.815 2.452", "Sc 1.388 2.607 -0.004", "Sc -1.567 -2.510 -0.004", "Al 2.794 1.715 2.370", "Al -0.094 -3.290 2.370", "Al -2.895 1.667 -2.319", "Al 2.882 1.668 -2.349", "Al -0.007 -3.336 -2.350", "Al -2.967 1.708 2.361", "Al -0.084 0.047 -4.704", "Al 4.243 2.446 0.019", "Al -0.001 -4.904 0.018", "Al 4.262 -0.715 -2.329", "Al 2.748 -3.340 -2.327", "Al 2.822 -3.297 2.356", "Sc 4.282 -2.476 -0.007", "Al 1.348 0.898 4.733", "Al -0.108 -1.624 4.734", "Al -2.966 -3.280 2.377", "Sc -1.531 4.221 -2.289"], "at_the_reference": ["Ta 0.000 0.000 0.000", "Al -2.819 0.011 0.022", "Al 2.820 -0.007 -0.016", "Al 1.419 -2.439 -0.017", "Al -1.420 2.439 0.021", "Al 0.026 -1.635 -2.304", "Al -0.032 1.634 2.306", "Al 1.430 0.797 -2.307", "Al -1.432 -0.791 2.309", "Sc -1.469 0.850 -2.406", "Sc -1.474 -2.553 0.002", "Sc 1.467 -0.849 2.413", "Sc 1.475 2.555 0.000", "Al -2.880 -1.668 -2.363", "Al 2.876 1.671 2.367", "Al -0.009 -3.327 2.367", "Al 0.006 3.329 -2.364", "Al 2.887 -1.667 -2.360", "Al -2.892 1.670 2.364", "Al 2.884 -3.340 2.355", "Al -2.885 3.342 -2.352", "Al 0.000 -5.004 0.002", "Al 2.896 3.319 -2.376", "Al -2.897 -3.317 2.379", "Sc -4.335 2.504 0.001", "Al -1.426 -0.850 -4.725", "Al 0.023 1.659 -4.725", "Al -0.026 -1.658 4.729", "Al 1.423 0.853 4.730", "Sc 1.458 -4.190 -2.365"]}, "run_times": ["r²SCAN relaxation of the perfect crystal, in the DFT code (4 atoms): 14 s on 8 vCPUs (AMD EPYC).", "a search of a boundary's structures on the learned potential PET-MAD (40 atoms): 38 s on 16 vCPUs (Intel Xeon).", "r²SCAN relaxation of a fault, with single points of it and of the perfect crystal, in the DFT code (40 atoms): 290 s on 16 vCPUs (AMD EPYC).", "a search of a guest's sites and forms on the learned potential PET-MAD (120 atoms): 36 s on 16 vCPUs (AMD EPYC).", "r²SCAN runs of the wide cell without a guest, in the DFT code, 2 runs (120 atoms): 110 to 127 s each on 16 vCPUs (AMD EPYC, Intel Xeon).", "r²SCAN relaxation and single point of a guest at one site, in the DFT code, 5 runs (120 atoms): 329 to 3,022 s each on 16 vCPUs (AMD EPYC, Intel Xeon).", "PBEsol search for the perfect crystal's volume, in the DFT code (4 atoms): 5 s on 8 vCPUs (AMD EPYC).", "PBEsol single points on r²SCAN's structures, in the DFT code, 3 runs (120 atoms): 169 to 599 s each on 16 vCPUs (AMD EPYC, Intel Xeon, Intel Xeon 6975P-C).", "RPBE search for the perfect crystal's volume, in the DFT code (4 atoms): 6 s on 8 vCPUs (AMD EPYC).", "RPBE single points on r²SCAN's structures, in the DFT code, 3 runs (120 atoms): 172 to 641 s each on 16 vCPUs (AMD EPYC, Intel Xeon, Intel Xeon 6975P-C)."]}